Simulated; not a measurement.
{"formula": "Ag2MgZr2F14", "space_group": "C2/m", "property": "effective masses", "method": {"name": "r²SCAN without spin–orbit coupling or phonons, as the bare bands' conductivity masses, averaged over each edge's carriers at 300 K", "program": "The DFT code and BoltzTraP2 26.3.1", "known_error": "We have no test on magnets or on bands as narrow as its electrons' and holes', whose masses depend strongly on the functional, and whose real carriers often hop as small polarons."}, "notes": ["A carrier's mass is the harmonic mean over directions.", "The distance to the next band is the least at one k-point, among the states within 0.1 eV of the edge.", "The masses are averaged over magnetic domains.", "The moments are held in their order, which a real crystal may have lost at 300 K. Another order, even of nearly the same energy, can halve or double a heavy mass.", "Values are capped at 50 mₑ. A heavier mass is only rough, and the interpolation's noise can make it far too light.", "The remaining notes are on the crystal's structure and ground state.", "r²SCAN can choose the wrong magnetic order, or give one to a crystal that really has none."], "caution": "Some of these results are doubtful; see the notes after them.", "structure": {"cell": {"a": 8.971, "b": 6.626, "c": 9.157, "beta": 91.02}, "sites": [["Ag", "4i", 0.1921, 0, 0.3872], ["Mg", "2a", 0, 0, 0], ["Zr", "4i", 0.3899, 0, 0.7965], ["F", "2b", 0, 0.5, 0], ["F", "2c", 0, 0, 0.5], ["F", "4i", 0.1892, 0, 0.8889], ["F", "4i", 0.4026, 0, 0.2863], ["F", "8j", 0.0848, 0.2019, 0.1396], ["F", "8j", 0.1855, 0.3198, 0.3779]], "relaxed_in": "r²SCAN", "starting_structure": "a guess, made by putting other elements into another crystal's structure, and relaxing or resizing it with learned potentials"}, "values": {"electron_mass_mₑ": 4.8, "electron_masses_by_direction_mₑ": {"along b": 1.8, "at 3° from the normal to the bc plane": 21, "at 3° from c": 39}, "electron_density_of_states_mass_mₑ": 6.6, "effective_density_of_conduction_states_at_300_K_per_cm3": 4.3e+20, "distance_to_the_next_conduction_band_of_its_spin_eV": 0.06, "hole_mass_mₑ": 4.9, "hole_masses_by_direction_mₑ": {"along b": 1.8, "at 5° from a": 27, "at 5° from the normal to the ab plane": "over 50"}, "hole_density_of_states_mass_mₑ": 7.5, "effective_density_of_valence_states_at_300_K_per_cm3": 5.2e+20, "distance_to_the_next_valence_band_of_its_spin_eV": 0.06}, "ground_state": {"method": "r²SCAN", "program": "dft", "energy_above_hull_meV_per_atom": 3, "magnetic_order": "antiferromagnetic"}, "notes_on_the_results": {"notes": ["Holes: 1.76 mₑ along b, 26.7 at 5° from a and 91 at 5° from the normal to the ab plane, with a harmonic mean of 4.87. Their density-of-states mass, with all bands and valleys, is 7.51 mₑ. At the edge's own wavevector, the next band of its spin lies 0.33 eV lower. Among the states within 0.1 eV of the edge, that vertical distance falls to about 0.06 eV.", "The gap of these bands, 1.12 eV, is well under HSE06's, 2.99, so their edges may be other states than the real ones, or have other shapes.", "The magnetic cell is twice as large as the crystal's primitive cell. That folds the bands, so the next band can be the same one, brought from another wavevector.", "The remaining notes are on the crystal's structure and ground state.", "Without a U, the gap in r²SCAN of a compound with moments on an open d shell can be several times too narrow."]}, "run_times": {"this_property": ["r²SCAN single point with band energies, 9 runs (38 atoms, 96 k-points, spin-polarised): from 61 s (bands at 55 k-points) to 2.0 min (bands at 160 k-points) on 16 vCPUs (AMD EPYC), summing to 15 min.", "BoltzTraP2, band interpolation and Boltzmann transport (38 atoms, 10 bands, 584 irreducible k-points): 6 s on 4 vCPUs (Intel Xeon).", "Together these used 4.0 vCPU-hours."]}}